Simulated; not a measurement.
{"material": "P4₃2₁2 SiO₂(001) on Pm-3m TlCl(100)", "family": "junctions of semiconductors and insulators", "design": {"substrate": "TlCl", "film": "SiO2 P4_32_12", "fit": 1}, "method": "One abrupt interface between two stoichiometric slabs in vacuum, at 0 K, with the film strained to the substrate. Indices are on the axes of each space group's standard setting. Each crystal was relaxed beforehand in r²SCAN+rVV10 in VASP. The learned potential PET-MAD ranked its faces and endings, and with D3 chose the arrangement, and but for magnetic metals and some other magnets set the film's thinning and inner displacements and each slab's far face, which DFT holds as they are. r²SCAN+rVV10 in our DFT code (PAW, 480 eV, dipole correction) relaxed up to 6 Å on each side of the interface, and the same atoms of each slab alone, for up to three pairs of endings. The values are those of the pair with the highest work of separation less the cost of its two cuts, which is the potential's less what the bare slabs gain in DFT. Band edges are those of the unstrained bulk crystals in HSE06, plus any spin–orbit shift, lined up by the atoms' potentials in each slab's middle, and followed to the interface along any field there. The spin–orbit shifts of TlCl are HSE06's own, on that build. They're how far the whole zone's edges move, against the mean potential, when the coupling is turned on.", "check_against_measurements": {"summary": "The valence offsets were compared with published measurements on 103 pairs, whatever face was measured, and the conduction offsets on 40, many of them derived from measured gaps. They were 0.91 and 0.93 eV off (root mean square). Half of the valence offsets were within 0.38 eV, but 19 missed by over 1 eV, and the worst by 3.9 eV. Sorted afterwards, those with a face that is said to be made neutral by a partly filled plane, or with a warning of a field, did no better than predicting no change, and those with a gap of over 6 eV were about 1.2 eV off. The work and the dipole are unchecked. About a fifth of the library was added after this comparison: most of its magnets, ordered alloys and semimetals, every crystal of over 24 atoms, and those with Pr, Nd or a noble gas.", "properties": {"valence offset": {"bar": "missed, with a mean error in a change of 0.92 eV, against a bar of 0.35 and 1.76 for predicting no change", "least_change_taken_as_resolved": "0.95 eV"}, "conduction offset": {"bar": "missed, with a mean error in a change of 0.70 eV, against a bar of 0.35 and 1.42 for predicting no change", "least_change_taken_as_resolved": "0.95 eV"}}}, "warnings": ["Only those faces of SiO₂ that have small cells were tried, so it may have one of lower energy.", "This form of SiO₂ is keatite, and not cristobalite.", "Nothing tests how far the two crystals would react in time, or whether this interface could be grown. Other faces, endings or oxygen contents can give very different values."], "caution": "Some of these results are doubtful; see the notes after them.", "substrate": {"formula": "TlCl", "space_group": "Pm-3m", "lattice_lengths_A": [3.796, 3.796, 3.796], "face": "(100)", "cells_in_the_ending": 2, "outer_planes_before_relaxing": "Tl, Cl₂ at 1.9 Å", "on_the_relaxed_bare_face": "each element's outermost atom lies at a depth of 0.0 Å for Tl and 1.5 Å for Cl", "hse06_gap_eV": 2.22, "r2scan_rvv10_gap_without_spin_orbit_coupling_eV": 2.37, "spin_orbit_coupling_included": true, "bare_ionisation_energy_eV": 5.13, "bare_electron_affinity_eV": 2.91}, "film": {"formula": "SiO2", "space_group": "P4_32_12", "lattice_lengths_A": [7.518, 7.518, 8.595], "face": "(001)", "cells_in_the_ending": 1, "outer_planes_before_relaxing": "O, O at 0.5 Å, O at 0.8 Å, Si₃ at 1.3 Å (the cut goes through a plane of O₂, and leaves it partly filled, with O)", "on_the_relaxed_bare_face": "each element's outermost atom lies at a depth of 0.0 Å for O and 1.0 Å for Si", "note": "The lattice lengths are the unstrained crystal's, and the bare levels the strained film's.", "hse06_gap_eV": 7.59, "r2scan_rvv10_gap_without_spin_orbit_coupling_eV": 6.26, "spin_orbit_coupling_included": false, "bare_ionisation_energy_eV": 11.29, "bare_electron_affinity_eV": 3.7}, "fit": "1 cell of SiO₂(001) on 4 of TlCl(100), with [010] along [001], in 57.6 Å² and 121 atoms; the film is strained by +1.0% and +1.0% in the plane and −1.2% along its normal", "values": {"valence_offset_eV": null, "conduction_offset_eV": null, "work_of_separation_J_per_m2": null, "shortest_distance_across_A": null, "interface_dipole_eV": null, "alignment": null}, "standard_errors": {}, "definitions": {"valence_offset_eV": "The film's valence edge less the substrate's.", "conduction_offset_eV": "The film's conduction edge less the substrate's.", "work_of_separation_J_per_m2": "The energy to part the interface into two relaxed slabs, with the film still strained.", "shortest_distance_across_A": "The shortest distance between an atom of the substrate and one of the film.", "interface_dipole_eV": "How far joining raises the film's levels against the substrate's, from where a common vacuum level puts them."}, "search": ["TlCl(100) is made neutral by a partly filled outer plane, and ends, before relaxing and in 2 cells of its face, in Tl, Cl₂ at 1.9 Å", "SiO₂ ends, before relaxing and in one cell of its face, in O, O at 0.5 Å, O at 0.8 Å, Si₃ at 1.3 Å (the cut goes through a plane of O₂, and leaves it partly filled, with O)", "SiO₂ is chiral, and the search may have laid it in either hand"], "other_endings": null, "bonding": null, "structure": {"cell_A": [[0.0, 7.592, 0.0], [-7.592, 0.0, 0.0], [0.0, 0.0, 51.84]], "symbols": "Tl Cl Cl Tl Tl Cl Cl Tl Tl Cl Cl Tl Tl Cl Cl Tl Tl Cl Cl Tl Tl Cl Cl Tl Tl Cl Cl Tl Tl Cl Cl Tl Tl Cl Cl Tl Tl Cl Cl Tl O O O Si Si Si O O O O O O Si Si Si O O O O O O Si Si Si O O O O O O Si Si Si O O O O O O Si Si Si O O O O O O Si Si Si O O O O O O Si Si Si O O O O O O Si Si Si O O O O O O Si Si Si O O O", "substrate_atoms": 40, "positions_from_the_learned_potential_A": [[-7.59, 7.59, 6.8], [-1.9, 5.69, 8.29], [-5.69, 5.7, 8.29], [-0.0, 0.0, 10.51], [-7.59, 3.8, 9.98], [-1.9, 5.69, 12.19], [-5.69, 5.69, 12.19], [0.0, 0.0, 14.09], [-0.0, 3.8, 14.09], [-1.9, 5.69, 15.98], [-5.69, 5.69, 15.98], [0.0, 0.0, 17.88], [-0.0, 3.8, 17.88], [-1.88, 5.69, 19.74], [-5.7, 5.68, 19.73], [-7.56, 7.52, 21.86], [-7.59, 3.81, 21.49], [-1.87, 5.74, 23.44], [-5.77, 5.67, 23.51], [-0.16, 4.25, 25.22], [-3.79, 3.79, 6.8], [-5.7, 1.89, 8.29], [-1.89, 1.91, 8.29], [-3.8, 3.8, 10.51], [-3.8, 0.0, 9.98], [-5.69, 1.9, 12.19], [-1.9, 1.9, 12.19], [-3.8, 3.8, 14.09], [-3.8, 7.59, 14.09], [-5.69, 1.9, 15.98], [-1.9, 1.9, 15.98], [-3.8, 3.8, 17.88], [-3.8, 7.59, 17.88], [-5.67, 1.91, 19.72], [-1.92, 1.89, 19.73], [-3.8, 3.88, 21.96], [-3.81, 7.54, 21.66], [-5.65, 1.92, 23.72], [-1.89, 1.82, 23.58], [-3.75, 1.5, 25.4], [-4.68, 3.31, 45.04], [-1.59, 6.93, 43.37], [-1.97, 3.92, 44.56], [-0.64, 3.73, 43.76], [-3.64, 3.87, 44.08], [-3.09, 6.76, 43.18], [-3.9, 5.45, 43.56], [-7.34, 4.94, 43.33], [-0.14, 2.3, 43.34], [-3.39, 3.02, 42.66], [-4.04, 0.35, 42.65], [-6.95, 7.5, 42.32], [-7.32, 5.96, 42.03], [-7.13, 1.47, 42.04], [-4.1, 1.8, 41.89], [-5.68, 2.07, 41.65], [-6.01, 5.43, 41.23], [-1.02, 5.58, 41.12], [-0.6, 1.72, 40.86], [-3.27, 1.66, 40.51], [-3.52, 5.43, 40.34], [-5.09, 5.42, 39.91], [-1.97, 5.16, 39.89], [-1.83, 2.05, 39.87], [-1.74, 3.62, 39.48], [-5.46, 4.07, 39.11], [-5.39, 6.74, 39.03], [-1.59, 6.08, 38.63], [-1.67, 1.16, 38.55], [-5.54, 1.61, 38.18], [-5.51, 3.17, 37.78], [-5.78, 0.07, 37.77], [-1.29, 7.4, 37.75], [-7.32, 7.42, 37.35], [-6.87, 3.55, 36.98], [-4.19, 3.48, 36.9], [-4.86, 7.27, 36.5], [-2.19, 7.35, 36.42], [-1.73, 3.63, 36.05], [-0.17, 3.6, 35.66], [-3.27, 3.87, 35.64], [-3.54, 6.97, 35.63], [-3.51, 5.41, 35.23], [-7.38, 4.95, 34.86], [-7.46, 2.28, 34.78], [-3.66, 2.95, 34.38], [-3.59, 0.27, 34.3], [-7.31, 7.41, 33.93], [-7.33, 5.85, 33.53], [-7.07, 1.36, 33.52], [-3.97, 1.62, 33.51], [-5.53, 1.6, 33.11], [-5.98, 5.47, 32.74], [-1.06, 5.55, 32.66], [-0.4, 1.75, 32.26], [-3.07, 1.68, 32.18], [-3.52, 5.4, 31.81], [-5.06, 5.77, 31.45], [-2.0, 5.04, 31.46], [-1.72, 1.9, 31.36], [-1.78, 3.5, 30.98], [-5.53, 4.83, 30.24], [-5.21, 7.3, 30.92], [-1.46, 5.77, 30.04], [-1.73, 0.79, 30.21], [-5.45, 2.21, 29.96], [-5.82, 3.61, 29.24], [-5.61, 0.63, 29.65], [-1.03, 7.41, 29.02], [-7.12, 0.39, 29.21], [-7.42, 3.67, 28.91], [-4.96, 3.82, 27.89], [-4.66, 0.27, 28.4], [-2.09, 0.35, 27.85], [-2.32, 4.04, 28.14], [-1.0, 4.76, 28.71], [-3.6, 4.32, 27.13], [-3.53, 7.48, 27.33], [-3.67, 5.95, 26.94], [-0.51, 6.09, 27.97], [-3.42, 3.61, 25.74]], "relaxed_positions_A": [[-7.59, 7.59, 6.8], [-1.9, 5.69, 8.29], [-5.69, 5.7, 8.29], [-0.0, 0.0, 10.51], [-7.59, 3.8, 9.98], [-1.9, 5.69, 12.19], [-5.69, 5.69, 12.19], [0.0, 0.0, 14.09], [0.0, 3.8, 14.09], [-1.9, 5.69, 15.98], [-5.69, 5.69, 15.98], [0.0, 0.0, 17.88], [0.0, 3.8, 17.88], [-1.91, 5.7, 19.8], [-5.72, 5.69, 19.79], [-7.58, 7.51, 21.84], [-7.63, 3.78, 21.46], [-1.92, 5.82, 23.49], [-5.8, 5.75, 23.58], [-0.21, 4.23, 25.15], [-3.79, 3.79, 6.8], [-5.7, 1.89, 8.29], [-1.89, 1.91, 8.29], [-3.8, 3.8, 10.51], [-3.8, 0.0, 9.98], [-5.69, 1.9, 12.19], [-1.9, 1.9, 12.19], [-3.8, 3.8, 14.09], [-3.8, 7.59, 14.09], [-5.69, 1.9, 15.98], [-1.9, 1.9, 15.98], [-3.8, 3.8, 17.88], [-3.8, 7.59, 17.88], [-5.7, 1.93, 19.77], [-1.93, 1.91, 19.77], [-3.85, 3.98, 22.02], [-3.82, 7.63, 21.58], [-5.76, 1.94, 23.75], [-1.94, 1.84, 23.62], [-3.84, 1.56, 25.37], [-4.74, 3.07, 45.05], [-1.64, 6.7, 43.37], [-2.02, 3.69, 44.56], [-0.7, 3.49, 43.76], [-3.7, 3.63, 44.08], [-3.15, 6.53, 43.18], [-3.95, 5.21, 43.56], [-7.39, 4.71, 43.34], [-0.2, 2.06, 43.34], [-3.45, 2.79, 42.66], [-4.09, 0.11, 42.66], [-7.0, 7.27, 42.32], [-7.37, 5.73, 42.04], [-7.18, 1.23, 42.04], [-4.15, 1.56, 41.9], [-5.73, 1.84, 41.65], [-6.06, 5.19, 41.23], [-1.07, 5.35, 41.13], [-0.65, 1.49, 40.87], [-3.32, 1.43, 40.51], [-3.57, 5.2, 40.34], [-5.15, 5.19, 39.92], [-2.03, 4.93, 39.89], [-1.88, 1.82, 39.87], [-1.8, 3.38, 39.48], [-5.52, 3.84, 39.11], [-5.44, 6.51, 39.03], [-1.64, 5.84, 38.63], [-1.72, 0.92, 38.55], [-5.59, 1.38, 38.18], [-5.57, 2.94, 37.78], [-5.83, -0.16, 37.77], [-1.34, 7.17, 37.76], [-7.37, 7.19, 37.36], [-6.92, 3.32, 36.99], [-4.25, 3.24, 36.91], [-4.91, 7.04, 36.51], [-2.24, 7.11, 36.43], [-1.78, 3.39, 36.06], [-0.22, 3.37, 35.66], [-3.33, 3.63, 35.65], [-3.59, 6.73, 35.64], [-3.56, 5.17, 35.24], [-7.44, 4.72, 34.87], [-7.51, 2.05, 34.79], [-3.72, 2.71, 34.39], [-3.64, 0.04, 34.31], [-7.36, 7.18, 33.94], [-7.39, 5.62, 33.54], [-7.12, 1.13, 33.53], [-4.02, 1.39, 33.51], [-5.58, 1.37, 33.11], [-6.04, 5.24, 32.75], [-1.11, 5.31, 32.66], [-0.45, 1.52, 32.27], [-3.12, 1.44, 32.18], [-3.58, 5.16, 31.81], [-5.1, 5.66, 31.47], [-2.05, 4.77, 31.47], [-1.76, 1.66, 31.36], [-1.86, 3.23, 31.02], [-5.61, 4.84, 30.2], [-5.29, 7.22, 30.95], [-1.53, 5.47, 30.12], [-1.63, 0.63, 30.12], [-5.41, 2.24, 30.01], [-5.81, 3.6, 29.21], [-5.5, 0.65, 29.67], [-0.87, 7.64, 28.76], [-6.95, 0.57, 28.94], [-7.4, 3.67, 28.82], [-4.88, 3.84, 27.92], [-4.36, 0.31, 28.58], [-1.92, 0.57, 27.62], [-2.25, 4.03, 28.01], [-1.02, 4.75, 28.74], [-3.57, 4.38, 27.09], [-3.42, 7.59, 27.31], [-3.56, 6.03, 27.0], [-0.54, 6.16, 28.09], [-3.52, 3.7, 25.68]], "largest_force_eV_per_A": 0.04}, "notes_on_the_results": {"warnings": ["TlCl's bare levels, and so the dipole, are those of its partly filled plane, and may be far from a real surface's. So may the line-up, where the crystals hardly bond.", "Alone, the slab of SiO₂ has states deep in its gap, as a face that isn't fully reconstructed does. Its bare levels, the dipole and the work may therefore be far from a real surface's, and so may the line-up where the crystals hardly bond.", "The joined cell has rearranged, moving an atom of Tl in TlCl by 1.6 Å and an atom of O in SiO₂ by 2.3 Å, and another search could end elsewhere.", "The crystals have begun to react or mix, and the values include that. These atoms have lost at least half of their shortest bonds to their own crystal, and are bonded to the other: 1 Tl of TlCl (from Cl to O).", "Alone, the slab of SiO₂ has rearranged, moving an atom of O by 2.1 Å, much as in the joined cell. Its bare levels are that slab's, and the work is measured against it.", "The comparison with measurements had no search of the whole zone, and took every spin–orbit shift from r²SCAN, so it doesn't test how the edges of TlCl are found here."], "why_null": "Values of other_endings, valence_offset_eV, conduction_offset_eV, work_of_separation_J_per_m2, shortest_distance_across_A, interface_dipole_eV, alignment and bonding that aren't known to be sound are left out."}, "run_times": ["structure search with the learned potential PET-MAD and D3 (121 atoms): 768 s on 16 vCPUs (AMD EPYC).", "r²SCAN+rVV10 potentials and edges of a bulk crystal in our DFT code, 2 runs (2 to 36 atoms): 4 to 17 s each on 16 vCPUs (AMD EPYC, Intel Xeon).", "HSE06 band edges of a bulk crystal in our DFT code (2 atoms): 4 s on 16 vCPUs (AMD EPYC).", "HSE06 band edges of a bulk crystal in our DFT code (36 atoms): 9 s on 60 vCPUs (AMD EPYC).", "r²SCAN+rVV10 relaxation of a slab in our DFT code, 5 runs (40 to 121 atoms): 40 to 188 s each on 16 vCPUs (AMD EPYC, Intel Xeon).", "r²SCAN+rVV10 single point of a slab in our DFT code, 5 runs (40 to 121 atoms): 19 to 141 s each on 16 vCPUs (AMD EPYC).", "HSE06 band edges of TlCl, at listed points and over the zone, in our DFT code (2 atoms): 6 s on 16 vCPUs (AMD EPYC).", "HSE06 band edges of TlCl over the zone, without and with spin–orbit coupling, each started from r²SCAN, in our DFT code (2 atoms): 19 s on 16 vCPUs (Intel Xeon).", "HSE06 band edges of SiO₂, at listed points and over the zone, in our DFT code (36 atoms): 16 s on 16 vCPUs (AMD EPYC)."]}